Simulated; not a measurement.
{"material": "P6₃/mcm Hf₅Ge₃(10-10) on P2₁/c Ca₃WO₆(010)", "family": "metals on semiconductors and insulators", "design": {"substrate": "Ca3WO6", "film": "Hf5Ge3", "fit": 1}, "method": "One abrupt interface between two stoichiometric slabs in vacuum, at 0 K, with the film strained to the substrate. Indices are on the axes of each space group's standard setting. Each crystal was relaxed beforehand in r²SCAN+rVV10 in VASP. The learned potential PET-MAD ranked its faces and endings, and with D3 chose the arrangement, and but for magnetic metals and some other magnets set the film's thinning and inner displacements and each slab's far face, which DFT holds as they are. r²SCAN+rVV10 in our DFT code (PAW, 480 eV, dipole correction) relaxed up to 6 Å on each side of the interface, and the same atoms of each slab alone, for up to three pairs of endings. The values are those of the pair with the highest work of separation less the cost of its two cuts, which is the potential's less what the bare slabs gain in DFT. Band edges are those of the unstrained bulk crystals in HSE06, plus any spin–orbit shift from r²SCAN in VASP, lined up by the atoms' potentials in each slab's middle, and followed to the interface along any field there.", "check_against_measurements": {"summary": "The barriers were compared with published measurements on 249 pairs, whatever face was measured and with a pair's two barriers related by its measured gap, and were 0.45 eV off for electrons and 0.53 for holes (root mean square), with the largest misses on wide gaps. Their differences between two substrates under one metal beat predicting none, though for electrons only narrowly without the gaps of over 5 eV, but those between two metals on one substrate didn't: they were 0.44 eV off against 0.38, though 70% of those measured at 0.2 eV or more had the right sign. The works were compared with those of 62 pairs, mostly from liquid drops on ceramics or glass and then raised by 28% (the median by which the solid metals' calculated surface energies exceed their liquids' measured surface tensions), and were 0.76 J/m² too high on average, most of all on nitrides, SiC and diamond, and their differences were worse than predicting none (1.04 against 0.54 J/m²). The dipole is unchecked. Where two metals' barriers were calculated to differ by 0.65 eV or more, the measured difference was typically a third of that, so a ranking of metals is the calculation's, and may not hold in real contacts. The 25 electron barriers that were calculated at 0.6 eV or less, with 1.5 eV or more for holes, were 0.5 eV too low on average. About a fifth of the library was added after this comparison: most of its magnets, ordered alloys and semimetals, every crystal of over 24 atoms, and those with Pr, Nd or a noble gas. Eleven electron barriers with those metals, seven of them Cr's, were then 0.77 eV off, or 0.43 without Cr on BN, which was 2.2 eV too low. Three more were stopped unfinished.", "properties": {"electron barrier": {"bar": "missed, with an error in a change of substrate of 0.63 eV, against a bar of 0.40 and 1.31 for predicting no change", "least_change_taken_as_resolved": "0.65 eV"}, "hole barrier": {"bar": "missed, with an error in a change of substrate of 0.80 eV, against a bar of 0.40 and 1.71 for predicting no change", "least_change_taken_as_resolved": "0.8 eV"}}, "failed": {"a barrier's change between two metals on one substrate": "an error of 0.44 eV, against a bar of 0.40 and 0.38 for predicting no change", "work of separation": "an error in a change of 1.04 J/m², against a bar of 0.45 and 0.54 for predicting no change"}}, "known_limit": "Against measurements of liquid metals on crystals with a gap, this method's works of separation did worse than predicting no change. They are those of ideal, clean faces, and can be many times the measured ones, above all on diamond, SiC and nitrides.", "warnings": ["Nothing tests how far the two crystals would react in time, or whether this interface could be grown. Other faces, endings or oxygen contents can give very different values."], "caution": "Some of these results are doubtful; see the notes after them.", "substrate": {"formula": "Ca3WO6", "space_group": "P2_1/c", "lattice_lengths_A": [5.518, 5.811, 9.664], "face": "(010)", "cells_in_the_ending": 1, "outer_planes_before_relaxing": "O₂, CaO at 1.0 Å, CaW at 1.3 Å, CaO at 1.6 Å", "on_the_relaxed_bare_face": "each element's outermost atom lies at a depth of 0.0 Å for O, 0.7 Å for Ca and 1.2 Å for W", "hse06_gap_eV": 4.62, "r2scan_rvv10_gap_without_spin_orbit_coupling_eV": 3.63, "spin_orbit_coupling_included": true, "bare_ionisation_energy_eV": 7.36, "bare_electron_affinity_eV": 2.74}, "film": {"formula": "Hf5Ge3", "space_group": "P6_3/mcm", "lattice_lengths_A": [7.929, 7.929, 5.502], "face": "(10-10)", "cells_in_the_ending": 1, "outer_planes_before_relaxing": "Hf₂, Hf₂ at 0.6 Å, Ge₂ at 0.9 Å, Ge₂ at 2.5 Å", "on_the_relaxed_bare_face": "each element's outermost atom lies at a depth of 0.0 Å for Hf and 0.3 Å for Ge", "note": "The lattice lengths are the unstrained crystal's, and the bare levels the strained film's.", "bare_work_function_eV": 3.74}, "fit": "1 cell of Hf₅Ge₃(10-10) on 1 of Ca₃WO₆(010), with [0001] along [100], in 44.0 Å² and 102 atoms; the film is strained by +0.7% and +0.1% in the plane and −0.1% along its normal", "values": {"electron_barrier_eV": 0.2, "hole_barrier_eV": 4.42, "work_of_separation_J_per_m2": 2.94, "shortest_distance_across_A": 1.91, "interface_dipole_eV": 0.8}, "standard_errors": {"electron_barrier_eV": 0.2, "hole_barrier_eV": 0.2, "interface_dipole_eV": 0.2}, "definitions": {"electron_barrier_eV": "The substrate's conduction edge less the Fermi level.", "hole_barrier_eV": "The Fermi level less the substrate's valence edge.", "work_of_separation_J_per_m2": "The energy to part the interface into two relaxed slabs, with the film still strained.", "shortest_distance_across_A": "The shortest distance between an atom of the substrate and one of the film.", "interface_dipole_eV": "How far joining raises the film's levels against the substrate's, from where a common vacuum level puts them.", "standard_errors": "Rough allowances for tied endings, a field in a slab, charge in r²SCAN's bands or a semimetal's gap on the k-mesh. They aren't statistical, and leave out the method's own error."}, "search": ["the learned potential PET-MAD, with D3's dispersion, relaxed 48 placings of 6 pairs of endings, and has a work of separation of 2.99 J/m² for this one", "Ca₃WO₆ ends, before relaxing and in one cell of its face, in O₂, CaO at 1.0 Å, CaW at 1.3 Å, CaO at 1.6 Å", "Hf₅Ge₃ ends, before relaxing and in one cell of its face, in Hf₂, Hf₂ at 0.6 Å, Ge₂ at 0.9 Å, Ge₂ at 2.5 Å"], "other_endings": ["in the same DFT with Ca₃WO₆ ending in O, O at 0.6 Å, CaO at 1.3 Å, CaW at 1.6 Å (the cut goes through a plane of O₂, and leaves it partly filled, with O), which ranks 0.63 J/m² behind: electron barrier 0.33 eV, hole barrier 4.29 eV, dipole +0.61 eV and work of separation 2.35 J/m², with a bare ionisation energy of 7.42 eV for Ca₃WO₆ and Hf–O nearest across (its joined cell's furthest atom, of O, moved 0.34 Å; less sure, for charge in r²SCAN's own bands)", "in the same DFT with Hf₅Ge₃ ending in Hf₂Ge₂, Hf₂ at 1.7 Å, Hf₂ at 2.3 Å, Ge₂ at 2.7 Å, which ranks 0.75 J/m² behind: electron barrier 0.27 eV, hole barrier 4.35 eV, dipole +0.79 eV and work of separation 2.20 J/m², with a bare work function of 3.80 eV for Hf₅Ge₃ and Hf–O nearest across (its joined cell's furthest atom, of O, moved 1.47 Å; less sure, for charge in r²SCAN's own bands and a rearranged joined cell)"], "bonding": "shortest distance across 1.91 Å (Hf–O, the film's atom first); contacts within 1.17 times their covalent radii and 0.7 Å of both atoms' shortest: Hf–O 9.1 per nm² at 1.91–2.11 Å, Ge–Ca 4.5 per nm² at 3.09–3.40 Å", "structure": {"cell_A": [[5.518, 0.0, 0.0], [-0.049, 7.967, 0.0], [0.0, 0.0, 46.08]], "symbols": "O O Ca O Ca W O Ca O O O O Ca O Ca W O Ca O O O O Ca O Ca W O Ca O O O O Ca O Ca W O Ca O O O O Ca O Ca W O Ca O O O O Ca O Ca W O Ca O O O O Ca O Ca W O Ca O O Hf Hf Ge Ge Hf Hf Hf Hf Ge Ge Ge Ge Hf Hf Hf Hf Hf Hf Ge Ge Hf Hf Hf Hf Ge Ge Ge Ge Hf Hf Hf Hf", "substrate_atoms": 70, "positions_from_the_learned_potential_A": [[0.61, 3.94, 6.63], [1.23, 0.2, 6.72], [0.15, 5.95, 7.35], [3.31, 1.77, 7.17], [2.67, 3.96, 7.31], [2.68, 0.15, 7.81], [2.41, 6.21, 7.79], [-0.0, 2.08, 7.62], [4.42, 7.69, 8.34], [4.51, 4.57, 8.9], [1.94, 0.57, 9.4], [1.61, 3.69, 9.42], [2.81, 5.79, 10.14], [4.9, 2.21, 10.05], [5.45, 0.04, 10.44], [-0.0, 3.99, 10.39], [0.58, 5.82, 10.71], [2.71, 2.2, 10.86], [3.95, 4.34, 11.5], [3.63, 7.4, 11.74], [0.9, 3.42, 12.04], [1.19, 0.4, 12.33], [5.39, 6.02, 13.0], [3.39, 1.79, 13.03], [2.73, 3.98, 13.34], [2.76, 0.0, 13.34], [2.08, 6.17, 13.65], [0.08, 1.94, 13.69], [4.28, 7.56, 14.36], [4.57, 4.55, 14.65], [1.84, 0.57, 14.95], [1.55, 3.58, 15.23], [2.81, 5.93, 15.9], [4.87, 2.19, 15.94], [0.0, 0.0, 16.25], [-0.02, 3.98, 16.25], [0.6, 5.78, 16.56], [2.65, 2.04, 16.6], [3.92, 4.39, 17.27], [3.63, 7.4, 17.55], [0.9, 3.42, 17.85], [1.19, 0.4, 18.14], [5.39, 6.02, 18.81], [3.39, 1.79, 18.84], [2.73, 3.98, 19.16], [2.76, 0.0, 19.16], [2.08, 6.17, 19.47], [0.08, 1.94, 19.5], [4.28, 7.56, 20.17], [4.57, 4.55, 20.46], [1.88, 0.56, 20.81], [1.52, 3.53, 21.0], [2.81, 5.95, 21.63], [4.85, 2.21, 21.9], [0.04, 0.03, 22.04], [-0.01, 4.0, 22.02], [0.62, 5.83, 22.27], [2.62, 2.07, 22.54], [3.91, 4.48, 23.1], [4.04, 0.07, 23.81], [1.03, 3.56, 23.58], [1.32, 0.43, 23.92], [5.29, 5.92, 24.4], [2.94, 1.99, 25.33], [2.68, 4.3, 25.19], [2.58, 7.84, 25.2], [1.31, 6.5, 25.81], [5.32, 1.92, 24.79], [3.76, 6.45, 25.87], [5.0, 3.97, 25.7], [5.35, 0.67, 39.36], [2.56, 4.96, 39.36], [5.31, 5.86, 39.45], [2.55, 7.74, 39.45], [5.33, 3.79, 37.76], [2.58, 1.83, 37.76], [1.17, 6.8, 37.14], [3.93, 6.8, 37.14], [2.57, 4.36, 36.76], [5.35, 1.27, 36.75], [5.33, 5.24, 35.25], [2.59, 0.39, 35.24], [1.2, 2.82, 34.85], [3.96, 2.82, 34.85], [2.56, 5.8, 34.29], [5.3, 7.8, 34.3], [5.33, 4.79, 32.56], [2.58, 0.84, 32.56], [5.34, 1.92, 32.56], [2.58, 3.71, 32.56], [5.31, 7.84, 30.81], [2.56, 5.78, 30.83], [1.2, 2.8, 30.3], [3.96, 2.8, 30.28], [2.59, 0.35, 29.9], [5.32, 5.32, 29.93], [5.36, 1.28, 28.25], [2.56, 4.34, 28.33], [1.18, 6.84, 27.85], [3.92, 6.84, 27.89], [2.61, 1.69, 27.38], [5.32, 3.9, 27.57]], "relaxed_positions_A": [[0.61, 3.94, 6.63], [1.23, 0.2, 6.72], [0.15, 5.95, 7.35], [3.31, 1.77, 7.17], [2.67, 3.96, 7.31], [2.68, 0.15, 7.81], [2.41, 6.21, 7.79], [-0.0, 2.08, 7.62], [4.42, 7.69, 8.34], [4.51, 4.57, 8.9], [1.94, 0.57, 9.4], [1.61, 3.69, 9.42], [2.81, 5.79, 10.14], [4.9, 2.21, 10.05], [5.45, 0.04, 10.44], [-0.0, 3.99, 10.39], [0.58, 5.82, 10.71], [2.71, 2.2, 10.86], [3.95, 4.34, 11.5], [3.63, 7.4, 11.74], [0.9, 3.42, 12.04], [1.19, 0.4, 12.33], [5.39, 6.02, 13.0], [3.39, 1.79, 13.03], [2.73, 3.98, 13.34], [2.76, 0.0, 13.34], [2.08, 6.17, 13.65], [0.08, 1.94, 13.69], [4.28, 7.56, 14.36], [4.57, 4.55, 14.65], [1.84, 0.57, 14.95], [1.55, 3.58, 15.23], [2.81, 5.93, 15.9], [4.87, 2.19, 15.94], [0.0, 0.0, 16.25], [-0.02, 3.98, 16.25], [0.6, 5.78, 16.56], [2.65, 2.04, 16.6], [3.92, 4.39, 17.27], [3.63, 7.4, 17.55], [0.9, 3.42, 17.85], [1.19, 0.4, 18.14], [5.39, 6.02, 18.81], [3.39, 1.79, 18.84], [2.73, 3.98, 19.16], [2.76, 0.0, 19.16], [2.08, 6.17, 19.47], [0.08, 1.94, 19.5], [4.28, 7.56, 20.17], [4.57, 4.55, 20.46], [1.87, 0.58, 20.78], [1.53, 3.54, 20.99], [2.81, 5.9, 21.64], [4.85, 2.21, 21.84], [0.04, 0.03, 22.06], [0.0, 3.98, 22.03], [0.61, 5.82, 22.27], [2.64, 2.03, 22.61], [3.92, 4.45, 23.1], [4.01, 0.09, 23.77], [1.02, 3.53, 23.58], [1.29, 0.41, 23.91], [5.31, 5.92, 24.41], [2.93, 1.97, 25.33], [2.72, 4.3, 25.23], [2.59, 7.85, 25.2], [1.37, 6.47, 25.79], [5.33, 1.86, 24.88], [3.8, 6.47, 25.87], [5.03, 3.97, 25.7], [5.35, 0.66, 39.36], [2.56, 4.95, 39.36], [5.32, 5.85, 39.46], [2.55, 7.73, 39.45], [5.33, 3.79, 37.77], [2.59, 1.83, 37.77], [1.18, 6.79, 37.15], [3.94, 6.79, 37.14], [2.57, 4.35, 36.76], [5.35, 1.26, 36.76], [5.33, 5.23, 35.25], [2.59, 0.38, 35.25], [1.2, 2.81, 34.86], [3.96, 2.81, 34.86], [2.57, 5.79, 34.3], [5.31, 7.79, 34.3], [5.34, 4.78, 32.57], [2.59, 0.83, 32.57], [5.34, 1.91, 32.57], [2.58, 3.7, 32.57], [5.3, 7.83, 30.81], [2.56, 5.79, 30.86], [1.2, 2.8, 30.3], [3.96, 2.79, 30.27], [2.58, 0.35, 29.89], [5.32, 5.31, 29.95], [5.38, 1.27, 28.23], [2.57, 4.34, 28.32], [1.19, 6.79, 27.82], [3.93, 6.83, 27.88], [2.61, 1.65, 27.4], [5.35, 3.89, 27.58]], "largest_force_eV_per_A": 0.051}, "notes_on_the_results": {"warnings": ["The Fermi level has reached r²SCAN's own conduction band, whose carriers hold it back, so the barriers are less sure. The edges are read just behind the relaxed atoms.", "The joined cell has rearranged, moving an atom of O in Ca₃WO₆ by 1.2 Å, and another search could end elsewhere."]}, "run_times": ["structure search with the learned potential PET-MAD and D3 (102 atoms): 365 s on 16 vCPUs (AMD EPYC).", "r²SCAN+rVV10 potentials and edges of a bulk crystal in our DFT code (20 atoms): 10 s on 16 vCPUs (Intel Xeon).", "HSE06 band edges of a bulk crystal in our DFT code (20 atoms): 14 s on 60 vCPUs (Intel Xeon).", "r²SCAN+rVV10 relaxation of a slab in our DFT code, 7 runs (32 to 102 atoms): 69 to 498 s each on 16 vCPUs (AMD EPYC, Intel Xeon).", "r²SCAN+rVV10 single point of a slab in our DFT code, 7 runs (32 to 102 atoms): 66 to 466 s each on 16 vCPUs (Intel Xeon)."]}